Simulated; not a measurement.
{"what": "One Cl atom of 5 eV hits bare Cu(111), along the normal, as an ion from a plasma would", "aimed_at": "point 1 of an evenly scattered sequence", "series": "Other records change one of the energy, the projectile, the angle, the aim and the surface.", "method": "Born–Oppenheimer dynamics on r²SCAN forces from plane-wave PAW DFT in VASP, at a cutoff of 400 eV, with the PAW files Cu and Cl_h, the Γ point, Gaussian smearing of 0.2 eV and no dipole correction. Our script moved the atoms by velocity Verlet, with a varying time step. The slab was relaxed in r²SCAN, to forces of 0.03 eV/Å, and starts at rest, with no thermal or zero-point motion. The Cl arrives as a neutral atom with 5 eV far from the surface, and stands for an ion that has been neutralised on its way in. It starts 1.0 Å beyond a bond's length, without spin, which the metal would soon quench, and at the speed that gives the total energy of the spin-polarised atom far away. The atoms at the slab's back are on weak springs, with friction and a mass of at least 16 daltons, so that they take up the shock as a deep solid would. Atoms over 5.2 Å to the side of the first contact have a weaker friction, which takes up what would have spread sideways, unless the projectile has touched them or they're off their sites. Spin-polarised states are tried as atoms come loose, but only for H and for those with two or more unpaired electrons when free, and not always for fast ones, which can be taken out from 1 Å beyond a bond's length. If a trial's state is lower, and the atom or group that gains the moment is loose, that gets the difference back as motion, having been pulled back by too high a state. Otherwise the difference is lost. Whatever comes clear of the slab is taken out of the cell, and its energy is corrected for the rest of its way by calculating it and the slab apart. The run ends 60 fs after the last atom had 1 eV or was on its way out, or at a limit of time or steps. It goes on for up to 510 fs after the hardest collision while a halogen, or a projectile heavier than He, is driven in and most of the energy is potential, since it may then rebound. If a bond has changed, an atom other than H is over 2 Å from its place, or the slab has gained or lost an atom, it's then relaxed with its back held, which is a sudden quench.", "surface": "The slab was cut from the bulk crystal, with 5 atomic layers. The lowest 2 are held at the bulk's places. For this impact it was repeated sideways, to 2.58 times the area. The cell is Cu₁₅₅, over 170 Å², and 8.2 Å thick. Here only 31 atoms count as its back, and the rest are free.", "known_errors": "This is one trajectory, and no yield or mean. The first collision changes smoothly with the aim and the energy, but what leaves and what damage stays can change wholly with a shift of a few tenths of an Å, as a real surface's vibrations would bring. The surface is undamaged, where one under a plasma is soon disordered. The electrons stay in their ground state, so an ion's neutralisation energy and any heating of the electrons are left out. The usual cells' sizes and frictions were tested with the learned potential NEP89 and a ZBL repulsion, on 780 impacts of Ar at 25 to 75 eV on 13 surfaces, against cells of about 800 to 1,500 atoms, which for the amorphous ones were wider but no deeper. The projectile's fate was the same in 97%, and the energy that it kept differed by a mean 0.4% of the impact's. Where either cell lost an atom off its top, both lost as many in about 70%. The counts of broken bonds differed by 28% of their mean. This sort of impact hasn't been checked against measurements.", "doubts": ["Some of these results are doubtful; see the notes after them."], "depths": "Depths count down from the host's top, which is the highest atom of its own elements in the slab at rest, outside any loose molecule, and are negative above that. Bonds are judged by distance.", "first_atoms_near_the_line_of_flight_in_r²SCAN": [{"atom": "Cu", "depth_Å": 0.0, "off_the_line_by_Å": 0.71, "bonded_to": "9 Cu", "its_shortest_bond_Å": 2.51, "Bader_charge_e": -0.03}, {"atom": "Cu", "depth_Å": 0.0, "off_the_line_by_Å": 1.9, "bonded_to": "9 Cu", "its_shortest_bond_Å": 2.51, "Bader_charge_e": -0.03}, {"atom": "Cu", "depth_Å": 0.0, "off_the_line_by_Å": 1.96, "bonded_to": "9 Cu", "its_shortest_bond_Å": 2.51, "Bader_charge_e": -0.03}, {"atom": "Cu", "depth_Å": 2.08, "off_the_line_by_Å": 0.74, "bonded_to": "12 Cu", "its_shortest_bond_Å": 2.51, "Bader_charge_e": 0.03}], "outcome_in_r²SCAN": "The Cl stays, and once relaxed lies 1.9 Å above the host's top, bonded to 3 Cu (2.38 to 2.39 Å). Nothing leaves within 495 fs. Once relaxed, the slab's remaining atoms are within 0.2 Å of their places, and no bond between them is broken or new.", "the_trajectory_in_r²SCAN": {"fs": 495, "steps": 171, "the_projectile's_greatest_depth_Å": -1.27, "its_closest_approaches_Å": {"Cu": 1.6}, "greatest_kinetic_energy_of_one_of_the_slab's_atoms_eV": {"Cu": {"in_the_trajectory": 4.53, "from_a_head-on_collision_of_two_free_atoms": 4.6}}, "where_the_energy_is_at_the_end_eV": {"the_motion_of_all_that_left": 0.0, "the_motion_of_all_that_stayed": 2.49, "potential_energy": -1.15, "taken_up_by_friction": 3.45, "lost_by_the_total's_error": 0.22}, "some_steps": {"columns": ["fs", "the projectile's depth, Å", "its kinetic energy, eV", "its nearest atom, Å", "the slab's kinetic energy, eV", "the potential energy, eV"], "rows": [[1.3, -3.22, 6.74, "Cu 3.30", 0.0, -1.74], [11.4, -2.59, 7.67, "Cu 2.68", 0.01, -2.71], [21.0, -1.96, 8.07, "Cu 2.06", 0.02, -3.16], [31.9, -1.36, 2.31, "Cu 1.60", 1.18, 1.47], [34.1, -1.31, 1.69, "Cu 1.62", 2.21, 1.04], [53.8, -1.41, 2.34, "Cu 2.05", 3.29, -0.73], [70.9, -1.79, 2.64, "Cu 2.33", 3.1, -0.86], [87.8, -2.17, 2.33, "Cu 2.67", 2.26, 0.3], [166.3, -2.34, 1.92, "Cu 2.14", 2.32, 0.27], [261.7, -1.81, 1.55, "Cu 2.04", 2.21, -0.27], [382.4, -1.77, 1.04, "Cu 2.07", 2.06, -0.84], [495.4, -2.37, 0.63, "Cu 2.33", 1.86, -1.15]]}}, "the_hardest_collision": {"about": "The step with the greatest force on the projectile, before anything had left. Its potential energy counts from the slab at rest and the projectile far away, and is a single point in each method on r²SCAN's structures. ", "fs": 31.9, "depth_Å": -1.36, "nearest_atom": "Cu", "distance_Å": 1.6, "r²SCAN_force_eV_per_Å": 24.7, "the_projectile's_kinetic_energy_eV": 2.31, "potential_energy_eV": {"r²SCAN": 1.47, "r²SCAN+rVV10": 1.28, "PBEsol": 1.04, "RPBE": 2.41}, "the_methods'_spread": "1.37 eV, which is 27% of the impact's energy"}, "afterwards": {"about": "The slab was relaxed in r²SCAN to forces of 0.04 eV/Å, which can leave a few tenths of an eV of strain. The lasting energy is that of this slab over the untouched slab's and the free projectile's. The other methods' are single points on r²SCAN's structures. One k-point couples the damage to its periodic images, so each method's value includes +0.16 eV, by which a shifted 2×2 mesh changes r²SCAN's on the same structures.", "lasting_energy_eV (negative is downhill)": {"r²SCAN": -3.36, "r²SCAN+rVV10": -3.51, "PBEsol": -3.52, "RPBE": -2.83}, "methods_on_its_sign": "they agree", "the_projectile's_place": "13.09 -1.29 1.93"}, "starting_structure": {"about": "36 atoms at and beneath the first contact, relaxed in r²SCAN. All places are in Cartesian Å, with x and y from the aim, and z from the host's top. The line of flight crosses x = y = 0 at z = 2.00.", "cell": [[13.081, 5.035, 0.0], [-10.901, 8.811, 0.0], [0.0, 0.0, 22.2]], "atoms": ["Cu -0.71 -0.04 0.00", "Cu 1.46 1.22 0.00", "Cu 1.47 -1.31 0.00", "Cu -0.72 2.47 0.00", "Cu -0.72 -2.56 0.00", "Cu -2.90 1.22 0.00", "Cu -2.89 -1.30 0.00", "Cu 3.65 -0.04 0.00", "Cu 1.47 3.74 0.00", "Cu 1.47 -3.82 0.00", "Cu 3.65 2.48 0.00", "Cu 3.65 -2.56 0.00", "Cu -2.90 3.74 0.00", "Cu -2.89 -3.82 0.00", "Cu -0.71 4.99 0.00", "Cu -5.08 -0.04 0.00", "Cu -0.71 -5.07 0.00", "Cu 0.74 -0.04 -2.08", "Cu -1.44 1.22 -2.08", "Cu -1.44 -1.30 -2.08", "Cu 0.74 2.48 -2.08", "Cu 0.74 -2.56 -2.08", "Cu 2.92 1.22 -2.08", "Cu 2.92 -1.30 -2.08", "Cu -3.61 -0.04 -2.08", "Cu -1.44 3.74 -2.08", "Cu -1.44 -3.82 -2.08", "Cu -3.62 2.47 -2.08", "Cu -3.63 -2.56 -2.08", "Cu 2.92 3.74 -2.08", "Cu 2.92 -3.82 -2.08", "Cu 0.01 1.22 -4.16", "Cu 0.01 -1.30 -4.15", "Cu -2.17 -0.04 -4.16", "Cu 2.20 -0.04 -4.16", "Cu -2.16 2.48 -4.16"]}, "notes_on_the_results": {"doubts": ["The total energy fell by up to 0.22 eV (4% of the impact's energy)."]}, "run_times": ["r²SCAN relaxation in VASP (155 atoms): 2,697 s on 32 vCPUs (Intel Xeon).", "single points of a free atom or molecule in VASP, in several spin states (r²SCAN) (1 atoms): 28 s on 16 vCPUs (AMD EPYC).", "a leg of a r²SCAN trajectory in VASP, 3 runs (156 atoms): 4,278 to 12,373 s each on 32 vCPUs (AMD EPYC, Intel Xeon).", "single points in VASP (r²SCAN, r²SCAN+rVV10, PBEsol, RPBE), 3 runs (155 to 156 atoms): 962 to 1,903 s each on 32 vCPUs (AMD EPYC, Intel Xeon).", "single points of a free atom or molecule in VASP, in several spin states (r²SCAN, r²SCAN+rVV10, PBEsol, RPBE) (1 atoms): 68 s on 16 vCPUs (AMD EPYC).", "r²SCAN relaxation in VASP, after an impact (156 atoms): 4,017 s on 32 vCPUs (AMD EPYC).", "single point in VASP (r²SCAN), 2 runs (155 to 156 atoms): 1,817 to 2,319 s each on 32 vCPUs (AMD EPYC).", "r²SCAN single point in VASP, with Bader's charges by critic2 (155 atoms): 992 s on 32 vCPUs (Intel Xeon)."]}